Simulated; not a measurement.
{"formula": "Sr7Ru6O21", "space_group": "R3", "property": "plasma frequency and Fermi velocity", "method": {"name": "r²SCAN", "program": "The DFT code and BoltzTraP2 26.3.1", "known_error": "In our tests on 28 metals, its plasma frequencies missed the measured ones by 13% in the median and were mostly too high, most of all in the magnets Fe and FeSn, at 1.7 and 2.6 times the measured."}, "notes": ["BoltzTraP2 interpolated the bands from 5608 irreducible k-points. The sums over the Fermi surface are at 300 K, without spin–orbit coupling. The plasma frequency is Drude's, unscreened. All electrons are taken to have one mean free path λ, which isn't calculated. Correlations that make electrons heavier are left out.", "These are the figures of the magnetic order that is given, and can change much with that order.", "The remaining notes are on the crystal's structure and ground state.", "Without a U, r²SCAN can turn an insulating oxide or halide with moments into a metal.", "r²SCAN can give a metal moments that are too large, or that the real one lacks, and can choose the wrong order."], "caution": "Some of these results are doubtful; see the notes after them.", "values": {"plasma_frequency_eV": 1.2, "rms_fermi_velocity_1e5_m_per_s": 3.03, "resistivity_times_mean_free_path_1e-16_ohm_m2": 103, "lowest_plasma_frequency_eV": 0.02, "highest_plasma_frequency_eV": 1.47, "resistivity_times_mean_free_path_along_best_axis_1e-16_ohm_m2": 68.7, "resistivity_times_mean_free_path_along_worst_axis_1e-16_ohm_m2": null, "spin_polarisation_of_current_percent": -100}, "structure": {"cell": {"a": 5.566, "c": 47.293}, "sites": [["Sr", "3a", 0, 0, 0], ["Sr", "3a", 0, 0, 0.0852], ["Sr", "3a", 0, 0, 0.2323], ["Sr", "3a", 0, 0, 0.468], ["Sr", "3a", 0, 0, 0.6156], ["Sr", "3a", 0, 0, 0.7021], ["Sr", "3a", 0, 0, 0.8503], ["Ru", "3a", 0, 0, 0.1601], ["Ru", "3a", 0, 0, 0.3055], ["Ru", "3a", 0, 0, 0.3956], ["Ru", "3a", 0, 0, 0.5405], ["Ru", "3a", 0, 0, 0.7788], ["Ru", "3a", 0, 0, 0.9222], ["O", "9b", 0.0034, 0.5333, 0.991], ["O", "9b", 0.004, 0.4616, 0.6107], ["O", "9b", 0.0035, 0.5483, 0.4705], ["O", "9b", 0.1215, 0.3348, 0.1841], ["O", "9b", 0.1241, 0.7883, 0.5641], ["O", "9b", 0.128, 0.3361, 0.4234], ["O", "9b", 0.1371, 0.8003, 0.0431]], "relaxed_in": "r²SCAN", "starting_structure": "a guess, made by putting other elements into another crystal's structure, and relaxing or resizing it with learned potentials"}, "ground_state": {"method": "r²SCAN", "program": "dft", "energy_above_hull_meV_per_atom": 4, "magnetic_order": "ferrimagnetic"}, "notes_on_the_results": {"notes": ["The plasma frequency is 1.47 eV in the ab plane and 0.02 along c, with a root mean square of 1.20.", "The resistivity times λ is 68.7 × 10⁻¹⁶ Ω m² in the ab plane and over 100000 along c, with a harmonic mean of 103. A product of over 999 isn't given as a value, since it is only rough, and the k-mesh's noise can make it far too low.", "The mean plasma frequency is 0.00 eV for the majority spin and 1.20 eV for the minority spin, which add in squares. In these sums the two spins have 0.00 and 0.08 states per eV and atom. With one relaxation time, the current's spin polarisation is 100%, in favour of the minority spin.", "A plasma frequency under 0.2 eV may be mostly the k-mesh's noise.", "The remaining notes are on the crystal's structure and ground state.", "The crystal's structure is within 0.1 Å of space group R32.", "The crystal's relaxation began in space group R-3 with 34 atoms in the primitive cell, and didn't keep that symmetry.", "The ground state leaves out spin–orbit coupling, which is strong on Ru, and can change or remove the moments, and with them the order and any gap."]}, "run_times": {"this_property": ["r²SCAN single point with band energies, 31 runs (34 atoms, 324 k-points, spin-polarised): from 1.8 min (bands at 34 k-points) to 6.7 min (bands at 381 k-points) on 16 vCPUs (AMD EPYC), summing to 2.8 h.", "BoltzTraP2, band interpolation and Boltzmann transport, 5 runs (34 atoms, 11 bands): from 3 s (34 irreducible k-points) to 17 s (1,948 irreducible k-points) on 4 vCPUs (AMD EPYC), summing to 32 s.", "BoltzTraP2, band interpolation and Boltzmann transport (34 atoms, 11 bands, 5,608 irreducible k-points): 91 s on 32 vCPUs (Intel Xeon).", "Together these used 46 vCPU-hours."]}}